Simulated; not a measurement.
{"series": "Single impacts of Ar at 75 eV on Si(100), along the normal, aimed at a point 0.1 Å from the highest atom", "what_changes": "the surface's ending or coverage, and with it the atoms at the aim", "about": "These values are gathered from the members' own records, and the series may have further members that aren't given here. A pair of members is compared in the methods that have both. The methods disagree on it if two put it in opposite orders, each by more than any stated margin, and it's otherwise too close to tell if one is within that margin. Signs are counted likewise. A percentage is null where the mean size is within the margin. Agreement between methods doesn't show that they're right.", "quantities": [{"quantity": "the share of its energy that the projectile takes away, in %", "methods_and_checks": ["Each value is from one trajectory of a neutral atom into a slab at rest, by Born–Oppenheimer dynamics in VASP in the functional that is named. It hasn't been checked against measurements. The periodic cells are small, which can change what leaves and the damage. Such cells were tested against much larger ones with Ar, on a learned potential. Where either cell lost an atom off its top, both lost as many in about 70%. The counts of broken bonds differed by 28% of their mean. Bonds are judged by distance."], "members": [{"member": "Si(100)-(2×1), with one Br on each dimer atom", "note": "In r²SCAN: The Ar is reflected, and keeps 11.52 eV (15.4% of its energy). Nothing else leaves within 551 fs. Once relaxed, atoms of the slab that have moved by over 1 Å: 11 Si and 2 Br (the deepest began 8.0 Å beneath the host's top), of which 2 took a like atom's place. The furthest move is 8.40 Å. Bonds between its remaining atoms that are broken: 19 Si–Si and 1 Si–Br. New ones: 21 Si–Si and 3 Si–Br (2.27 to 2.77 Å). Its own record lists a doubt.", "r²SCAN": 15.4}, {"member": "Si(100)-(2×1), with one Cl on each dimer atom", "note": "In r²SCAN: The Ar is reflected, and keeps 0.43 eV (0.6% of its energy). Nothing else leaves within 527 fs. Once relaxed, atoms of the slab that have moved by over 1 Å: 15 Si and 8 Cl (the deepest began 4.0 Å beneath the host's top), of which 6 took a like atom's place. The furthest move is 7.81 Å. Bonds between its remaining atoms that are broken: 23 Si–Si and 2 Si–Cl. New ones: 30 Si–Si and 3 Si–Cl (2.07 to 2.77 Å). Its own record lists a doubt.", "r²SCAN": 0.6}, {"member": "Si(100)-(2×1), with one F on each dimer atom", "note": "In r²SCAN: The Ar is reflected, and keeps 0.60 eV (0.8% of its energy). Nothing else leaves within 614 fs. Once relaxed, atoms of the slab that have moved by over 1 Å: 9 Si and 5 F (the deepest began 8.0 Å beneath the host's top), of which 3 took a like atom's place. The furthest move is 14.27 Å. Bonds between its remaining atoms that are broken: 20 Si–Si and 1 Si–F. New ones: 18 Si–Si and 2 Si–F (1.65 to 2.72 Å). Its own record lists a doubt.", "r²SCAN": 0.8}, {"member": "bare Si(100), with buckled dimers (p(2×2)), after adding 13.5 F per nm²", "note": "In r²SCAN: The Ar is reflected, and keeps 1.77 eV (2.4% of its energy). Knocked out through the back: Si. The impact reaches the slab's back, so the slab wasn't relaxed. Its own record lists a doubt.", "r²SCAN": 2.4}]}, {"quantity": "the projectile's greatest depth beneath the top layer of Si atoms, in Å", "methods_and_checks": ["Each value is from one trajectory of a neutral atom into a slab at rest, by Born–Oppenheimer dynamics in VASP in the functional that is named. It hasn't been checked against measurements. That layer's height is the one above which the slab at rest has about one such atom per 30 Å²."], "members": [{"member": "Si(100)-(2×1), with one Br on each dimer atom", "note": "Its highest Si, which is bonded to 3 Si and 1 Br, lies 0.0 Å above that layer, and its highest atom of any kind 2.1 Å. Its own record lists a doubt.", "r²SCAN": -3.17}, {"member": "Si(100)-(2×1), with one Cl on each dimer atom", "note": "Its highest Si, which is bonded to 3 Si and 1 Cl, lies 0.0 Å above that layer, and its highest atom of any kind 1.9 Å. Its own record lists a doubt.", "r²SCAN": -2.7}, {"member": "Si(100)-(2×1), with one F on each dimer atom", "note": "Its highest Si, which is bonded to 3 Si and 1 F, lies 0.0 Å above that layer, and its highest atom of any kind 1.5 Å. Its own record lists a doubt.", "r²SCAN": -0.33}, {"member": "bare Si(100), with buckled dimers (p(2×2)), after adding 13.5 F per nm²", "note": "Its highest Si, which is bonded to 2 Si and 2 F, lies 0.2 Å above that layer, and its highest atom of any kind 1.2 Å. Its own record lists a doubt.", "r²SCAN": 0.51}]}, {"quantity": "the greatest kinetic energy of any of the slab's atoms, in eV", "methods_and_checks": ["Each value is from one trajectory of a neutral atom into a slab at rest, by Born–Oppenheimer dynamics in VASP in the functional that is named. It hasn't been checked against measurements."], "members": [{"member": "Si(100)-(2×1), with one Br on each dimer atom", "note": "Its own record lists a doubt.", "r²SCAN": 54.19}, {"member": "Si(100)-(2×1), with one Cl on each dimer atom", "note": "Its own record lists a doubt.", "r²SCAN": 49.39}, {"member": "Si(100)-(2×1), with one F on each dimer atom", "note": "Its own record lists a doubt.", "r²SCAN": 39.34}, {"member": "bare Si(100), with buckled dimers (p(2×2)), after adding 13.5 F per nm²", "note": "Its own record lists a doubt.", "r²SCAN": 59.06}]}, {"quantity": "the potential energy at the step with the greatest force on the projectile, in eV", "methods_and_checks": ["Single points in VASP on structures from one r²SCAN trajectory for each member, counted from the slab at rest and the projectile far away. All the methods share those structures, and what an impact leaves is partly chance, so their agreement doesn't make a jump between members a trend. No such energy has been checked against a measurement."], "members": [{"member": "Si(100)-(2×1), with one Br on each dimer atom", "note": "Its own record lists a doubt.", "r²SCAN": 52.17, "r²SCAN+rVV10": 52.04, "PBEsol": 50.78, "RPBE": 52.28}, {"member": "Si(100)-(2×1), with one Cl on each dimer atom", "note": "Its own record lists a doubt.", "r²SCAN": 38.68, "r²SCAN+rVV10": 38.54, "PBEsol": 37.38, "RPBE": 38.7}, {"member": "Si(100)-(2×1), with one F on each dimer atom", "note": "Its own record lists a doubt.", "r²SCAN": 31.29, "r²SCAN+rVV10": 31.13, "PBEsol": 30.21, "RPBE": 31.63}, {"member": "bare Si(100), with buckled dimers (p(2×2)), after adding 13.5 F per nm²", "note": "Its own record lists a doubt.", "r²SCAN": 27.71, "r²SCAN+rVV10": 27.57, "PBEsol": 26.65, "RPBE": 27.97}], "agreement": {"margin": 0.2, "all methods": {"on_each_member's_sign": {"agree": 4, "disagree": 0}, "on_each_pair's_order": {"agree": 6, "disagree": 0}}, "r²SCAN+rVV10 against r²SCAN": {"on_each_member's_sign": {"agree": 4, "disagree": 0}, "on_each_pair's_order": {"agree": 6, "disagree": 0}, "mean_difference": -0.143, "mean_absolute_difference_as_percent_of_the_mean_size": 0.4, "mean_absolute_difference_in_changes_between_members_as_percent_of_their_mean_size": 0.1}, "PBEsol against r²SCAN": {"on_each_member's_sign": {"agree": 4, "disagree": 0}, "on_each_pair's_order": {"agree": 6, "disagree": 0}, "mean_difference": -1.21, "mean_absolute_difference_as_percent_of_the_mean_size": 3.2, "mean_absolute_difference_in_changes_between_members_as_percent_of_their_mean_size": 1.5}, "RPBE against r²SCAN": {"on_each_member's_sign": {"agree": 4, "disagree": 0}, "on_each_pair's_order": {"agree": 6, "disagree": 0}, "mean_difference": 0.183, "mean_absolute_difference_as_percent_of_the_mean_size": 0.5, "mean_absolute_difference_in_changes_between_members_as_percent_of_their_mean_size": 1.4}}}, {"quantity": "the lasting energy of the relaxed slab and of all that left it, in eV", "methods_and_checks": ["Single points in VASP on structures from one r²SCAN trajectory for each member, counted from the slab at rest and the projectile far away. All the methods share those structures, and what an impact leaves is partly chance, so their agreement doesn't make a jump between members a trend. No such energy has been checked against a measurement. The periodic cells are small, which can change what leaves and the damage. Such cells were tested against much larger ones with Ar, on a learned potential. Where either cell lost an atom off its top, both lost as many in about 70%. The counts of broken bonds differed by 28% of their mean. Bonds are judged by distance."], "members": [{"member": "Si(100)-(2×1), with one Br on each dimer atom", "note": "One k-point couples the damage to its periodic images, so each method's value includes +1.27 eV, by which a shifted 2×2 mesh changes r²SCAN's on the same structures. Its own record lists a doubt.", "r²SCAN": 16.77, "r²SCAN+rVV10": 16.55, "PBEsol": 13.83, "RPBE": 15.34}, {"member": "Si(100)-(2×1), with one Cl on each dimer atom", "note": "One k-point couples the damage to its periodic images, so each method's value includes +1.32 eV, by which a shifted 2×2 mesh changes r²SCAN's on the same structures. Its own record lists a doubt.", "r²SCAN": 17.73, "r²SCAN+rVV10": 17.57, "PBEsol": 14.61, "RPBE": 16.06}, {"member": "Si(100)-(2×1), with one F on each dimer atom", "note": "One k-point couples the damage to its periodic images, so each method's value includes +1.16 eV, by which a shifted 2×2 mesh changes r²SCAN's on the same structures. Its own record lists a doubt.", "r²SCAN": 17.5, "r²SCAN+rVV10": 17.34, "PBEsol": 15.43, "RPBE": 16.15}, {"member": "bare Si(100), with buckled dimers (p(2×2)), after adding 13.5 F per nm²", "note": "The impact reaches the slab's back, so the slab wasn't relaxed. Its own record lists a doubt."}], "agreement": {"margin": 0.3, "all methods": {"on_each_member's_sign": {"agree": 3, "disagree": 0}, "on_each_pair's_order": {"agree": 2, "disagree": 0, "too_close_to_tell": 1}}, "r²SCAN+rVV10 against r²SCAN": {"on_each_member's_sign": {"agree": 3, "disagree": 0}, "on_each_pair's_order": {"agree": 2, "disagree": 0, "too_close_to_tell": 1}, "mean_difference": -0.18, "mean_absolute_difference_as_percent_of_the_mean_size": 1.0, "mean_absolute_difference_in_changes_between_members_as_percent_of_their_mean_size": 6.2}, "PBEsol against r²SCAN": {"on_each_member's_sign": {"agree": 3, "disagree": 0}, "on_each_pair's_order": {"agree": 2, "disagree": 0, "too_close_to_tell": 1}, "mean_difference": -2.71, "mean_absolute_difference_as_percent_of_the_mean_size": 15.6, "mean_absolute_difference_in_changes_between_members_as_percent_of_their_mean_size": 109.4}, "RPBE against r²SCAN": {"on_each_member's_sign": {"agree": 3, "disagree": 0}, "on_each_pair's_order": {"agree": 2, "disagree": 0, "too_close_to_tell": 1}, "mean_difference": -1.48, "mean_absolute_difference_as_percent_of_the_mean_size": 8.6, "mean_absolute_difference_in_changes_between_members_as_percent_of_their_mean_size": 33.3}}}]}